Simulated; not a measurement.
{"title": "Diffusion of Mg through CoSi₂, as an interstitial", "series": ["Guests in CoSi₂, between the sites", "Mg in silicides, between the sites"], "method": "Plane-wave PAW DFT in our DFT code, in a neutral periodic cell of the ideal crystal, of fixed size, at 0 K, with no zero-point energy or spin–orbit coupling. The learned potential PET-OMat-S 1.0 proposed starting structures, and gives none of the values. r²SCAN relaxed them with quicker settings: a 2×2×2 k-mesh, a smearing of 0.2 eV, coarser grids, larger cores for a host's late metals, and plane waves that fade out around 390 eV. r²SCAN's energies are single points at those structures, on a 5×5×5 mesh (interpolated from a coarser one) with that cutoff at 510 eV and a search for lower electronic and magnetic states, and are extrapolated from a smearing of 0.1 eV to none. PBEsol, RPBE and optB86b-vdW gave single points on the coarse mesh, with spin only where r²SCAN has moments and with those structures stretched to each one's own lattice, and take r²SCAN's correction for the mesh.", "search": "The potential found 16 forms and tried 78 paths between them. r²SCAN then made 20 relaxations, screened the saddles that could matter by single points, and made 3 climbing-image elastic bands, from bent starts. No saddle's vibrations were calculated. The search lets the guest push out a host atom that stays near, but adds no other defect to the ideal crystal. This is diffusion through the perfect lattice, while in a real film grain boundaries are often much faster.", "definitions": "The migration barrier is the highest saddle of the lowest path found on which the guest can travel without end, over the defect's lowest form. The highest saddle over the guest's own element is the solution energy plus the barrier. The guest comes from hexagonal close-packed Mg. A relaxation volume is by how much the defect would swell a free crystal, and directions are on the conventional cell's three axes.", "known_errors": "Interstitials' barriers in compounds haven't been checked against measurements. In tests, a final mesh 1.6 times as dense moved 9 barriers by 0.01 eV on average (0.4% of their size, and 0.03 eV at most), and 21 vacancies' formation energies by 0.03 eV on average (1.4% of their size, and 0.13 eV at most). Cells of twice the size moved 14 barriers by 0.09 eV on average (3.0% of their size, and 0.39 eV at most), and 12 vacancies' formation energies by 0.07 eV on average (2.3% of their size, and 0.29 eV at most). VASP in our DFT code's place moved 7 barriers by 0.01 eV on average (0.3% of their size, and 0.02 eV at most), and 4 vacancies' formation energies by 0.01 eV on average (0.3% of their size, and 0.02 eV at most). The search can miss a lower path or form. Of 53 routes that a test searched again, twice as hard and with other potentials, 4 ended with a saddle or a resting form over 0.1 eV lower, and 2 with one that much higher, by up to 23% of the barrier. ", "host": {"name": "CoSi₂", "structure": "fluorite", "space_group": "Fm-3m (225)", "r²SCAN lattice constants, Å": [5.316, 5.316, 5.316], "r²SCAN bulk modulus, GPa": 197, "supercell": "192 sites, at least 15.04 Å from their images", "formation energy, eV per atom": {"r²SCAN": -0.41, "PBEsol": -0.58, "RPBE": -0.41, "optB86b-vdW": -0.45}, "r²SCAN mean Bader charges, e": {"Co": -1.16, "Si": 0.58}, "r²SCAN chemical potentials, in eV from the pure elements'": {"Co-rich": {"Co": 0.0, "Si": -0.62}, "Si-rich": {"Co": -1.23, "Si": 0.0}}}, "values": {"migration barrier, eV": {"r²SCAN": 2.6, "PBEsol": 2.59, "RPBE": 2.36, "optB86b-vdW": 2.47}, "solution energy, eV": {"r²SCAN": 1.4, "PBEsol": 1.39, "RPBE": 1.41, "optB86b-vdW": 1.37}, "highest saddle over the guest's own element, eV": {"r²SCAN": 4.0, "PBEsol": 3.98, "RPBE": 3.77, "optB86b-vdW": 3.84}, "directions": "That barrier is for travel in all three dimensions.", "agreement": "r²SCAN, PBEsol, RPBE and optB86b-vdW put the migration barrier from 2.36 to 2.60 eV, a spread of 9% of r²SCAN's value."}, "rates": {"about": "Each is log₁₀ of a rate in s⁻¹, as ν exp(−E/kT) with that functional's energy. ν is 5.7 THz, the frequency in a sine-shaped well of the limiting hop's r²SCAN height, length and mass. That leaves out the entropy and the number of equivalent hops, which can add two or more decades, and an error of 0.1 eV is 0.75 decades at 400 °C.", "one interstitial's passages over the highest saddle": {"100 °C": {"r²SCAN": -22.3, "PBEsol": -22.2, "RPBE": -19.1, "optB86b-vdW": -20.6}, "400 °C": {"r²SCAN": -6.7, "PBEsol": -6.6, "RPBE": -4.9, "optB86b-vdW": -5.7}, "800 °C": {"r²SCAN": 0.6, "PBEsol": 0.6, "RPBE": 1.7, "optB86b-vdW": 1.2}}}, "the lowest form, in r²SCAN": {"form": "The guest lies off the sites, 2.3 Å from the nearest.", "guest's nearest atoms' distances, Å": {"Si": [2.47, 2.47, 2.48, 2.48, 2.48, 2.48, 2.48, 2.48], "Co": [2.62, 2.62, 2.62, 2.62, 2.62, 2.62]}, "guest's Bader charge, e": 1.63, "guest's Bader volume, Å³": 4.1, "guest's moment, μB": 0.0, "relaxation volume, Å³": 11.6, "atoms around the guest (x y z from it, Å)": "Si -1.43 -1.43 -1.43; Si 1.43 1.43 1.43; Si 1.43 -1.43 -1.43; Si 1.43 1.43 -1.43; Si -1.43 -1.43 1.43; Si -1.43 1.43 1.43; Si -1.43 1.43 -1.43; Si 1.43 -1.43 1.43; Co 2.62 0.00 0.00; Co -2.62 0.00 0.00; Co 0.00 0.00 2.62; Co 0.00 2.62 0.00; Co 0.00 -2.62 0.00; Co 0.00 0.00 -2.62"}, "the highest saddle, in r²SCAN": {"on a hop in which": "an atom of Co moves 2.5 Å", "that atom's nearest atoms' distances, Å": {"Si": [2.2, 2.2, 2.2, 2.21], "Mg": [2.78], "Co": [2.8]}, "guest's nearest atoms' distances, Å": {"Si": [2.46, 2.47, 2.47, 2.47, 2.51, 2.51, 2.54, 2.54], "Co": [2.59, 2.6, 2.69, 2.7, 2.7, 2.78]}, "guest's Bader charge, e": 1.63, "guest's Bader volume, Å³": 4.2, "guest's moment, μB": 0.0, "relaxation volume, Å³": 18.8, "atoms around the guest (x y z from it, Å)": "Si -1.54 1.48 -1.23; Si 1.54 1.49 -1.22; Si -1.68 -1.48 -1.05; Si 1.68 -1.47 -1.06; Si 1.43 -1.38 1.53; Si -1.43 -1.39 1.53; Si 1.43 1.43 1.53; Si -1.43 1.43 1.53; Co 0.00 2.59 0.04; Co 0.00 -2.60 0.00; Co 0.00 0.01 2.69; Co -2.69 0.06 0.13; Co 2.70 0.05 0.13; Co -0.01 -1.27 -2.47"}, "path": {"about": "Energies here are r²SCAN's with the quicker settings, over form A, which is the lowest with the final ones. These hops can be repeated without end, and each round advances the guest by 3.76 Å along [0 1 -1] on average.", "forms": {"A": {"energy, eV": 0.0, "form": "The guest lies off the sites, 2.3 Å from the nearest."}, "B": {"energy, eV": 1.58, "form": "The guest lies off the sites, 2.26 Å from the nearest. Empty or shared site: Co (2.6 Å from the guest). An atom of Co (3.6 Å from the guest) lies off the sites, 2.31 Å from an atom of Si."}, "C": {"energy, eV": 1.28, "form": "The guest is on a site of Co, 0.02 Å from its centre. An atom of Co (2.4 Å from the guest) lies off the sites, 2.35 Å from an atom of Si."}}, "hops": [{"from": "A", "to": "B", "in which": "an atom of Co moves 2.5 Å", "top, eV": 2.51}, {"from": "B", "to": "C", "in which": "the guest moves 2.6 Å", "top, eV": 2.32}, {"from": "C", "to": "B", "in which": "the guest moves 2.6 Å", "top, eV": 2.32}, {"from": "B", "to": "A", "in which": "an atom of Co moves 2.5 Å", "top, eV": 2.51}]}, "run_times": ["r²SCAN relaxation of the perfect supercell, in our DFT code (192 atoms): 121 s on 16 vCPUs (AMD EPYC).", "r²SCAN single points at the full cutoff, on the fine mesh with a search for lower electronic states, and on the coarse mesh, in our DFT code, 4 runs (192 to 193 atoms): 898 to 3,503 s each on 32 vCPUs (AMD EPYC, Intel Xeon).", "single points in PBEsol, RPBE, optB86b-vdW, in our DFT code, 2 runs (192 to 193 atoms): 211 to 965 s each on 8 vCPUs (AMD EPYC).", "relaxations of a reference crystal or molecule in each functional, in our DFT code, 8 runs (2 to 8 atoms): 6 to 29 s each on 8 vCPUs (AMD EPYC).", "a search for forms and paths with the learned potential PET-OMat-S 1.0, which only proposes structures, 2 runs (193 atoms): 1,367 to 1,418 s each on 8 vCPUs (AMD EPYC, Intel Xeon).", "a stretch of the search for the lowest path, which is many r²SCAN relaxations and elastic bands, in our DFT code, 2 runs (193 atoms): 1,574 to 3,086 s each on 16 vCPUs (Intel Xeon)."]}